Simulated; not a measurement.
{"material": "amorphous As₂₅Se₆₅.₂Te₉.₈", "family": "chalcogenide glasses", "design": {"Ge": 0, "As": 25, "Sb": 0, "Si": 0, "Ga": 0, "chalcogens": {"Se": 87, "Te": 13}}, "nominal_atomic_percent": {"As": 25, "Se": 65.25, "Te": 9.75}, "method": "One small cell of this glass, which a learned potential quenched from the melt. r²SCAN-D3 in the DFT code relaxed the atoms without spin, in a cell whose volume the potential had set, and HSE06 was run on the result. A gap lies between a cell's highest filled and lowest empty levels at Γ. The gap without tail states leaves about four orbitals per hundred atoms out of each band. The formation energy is from the elements' crystals, with no correction. The quench is many orders of magnitude faster than any real melt's, and the glass has no hydrogen or pores, so a deposited film may be denser or lighter. This composition may crystallise or unmix when it is really melted. In tests r²SCAN-D3 lowered the potential's resting cells by 20 to 75 meV/atom, so the potential's structures are approximate.", "check_against_measurements": "None of these values has been checked against measurements.", "atoms_in_the_cell": {"As": 20, "Se": 53, "Te": 8}, "shows_crystalline_order": false, "formation_energy_ev_per_atom": 0.017, "r2scan_gap_ev": 0.968, "r2scan_gap_without_tail_states_ev": 1.464, "hse06_gap_ev": 1.329, "hse06_gap_without_tail_states_ev": 1.957, "relaxation": {"converged": true, "steps": 55, "energy_change_ev": -3.492, "largest_force_left_ev_per_angstrom": 0.053}, "structure_from_the_learned_potential": {"cubic_cell_side_angstrom": 13.611, "positions_angstrom": {"As": [[0.239, 4.762, 2.096], [12.544, 12.849, 5.567], [2.774, 0.987, 12.325], [5.909, 12.482, 5.459], [12.404, 4.532, 7.402], [13.246, 5.834, 10.369], [6.561, 1.582, 13.469], [6.303, 4.543, 1.751], [0.057, 2.114, 4.175], [7.845, 1.66, 3.304], [2.969, 1.025, 6.007], [7.706, 9.232, 1.962], [9.471, 13.198, 11.587], [2.714, 4.456, 13.365], [2.686, 12.138, 9.837], [12.274, 10.33, 8.642], [4.881, 7.738, 0.939], [5.994, 8.122, 11.037], [2.963, 10.39, 6.458], [10.05, 13.397, 5.529]], "Se": [[7.494, 6.928, 7.357], [7.241, 7.499, 0.323], [4.907, 2.608, 1.601], [13.27, 1.375, 6.459], [12.697, 6.807, 8.201], [6.551, 4.459, 9.461], [3.712, 11.841, 4.675], [4.417, 4.26, 6.557], [1.445, 0.505, 10.391], [5.836, 11.477, 7.708], [8.649, 1.883, 1.026], [11.315, 10.406, 3.68], [13.049, 3.587, 9.528], [1.003, 6.107, 0.232], [2.609, 3.038, 7.365], [4.029, 13.087, 1.52], [2.152, 8.142, 3.739], [1.577, 11.926, 7.709], [1.664, 6.176, 4.955], [9.262, 5.777, 6.213], [2.261, 12.589, 0.03], [2.47, 2.046, 3.881], [7.299, 3.946, 3.872], [5.381, 1.213, 5.791], [7.541, 5.36, 11.39], [11.45, 1.208, 11.814], [10.025, 4.232, 7.804], [11.946, 12.726, 8.903], [9.386, 11.746, 3.859], [4.617, 6.043, 2.652], [5.363, 9.643, 2.34], [7.783, 1.215, 11.125], [3.427, 6.416, 6.499], [1.055, 9.704, 5.109], [6.056, 12.853, 0.334], [12.453, 6.336, 3.363], [11.121, 6.285, 11.516], [9.632, 12.864, 9.19], [11.552, 9.615, 10.835], [13.175, 13.493, 3.341], [11.907, 3.695, 1.103], [7.99, 9.318, 10.344], [12.157, 0.483, 0.305], [3.013, 4.88, 10.992], [2.715, 9.007, 11.92], [10.215, 9.896, 7.454], [4.856, 10.076, 11.906], [7.584, 11.036, 11.839], [11.663, 11.785, 0.309], [1.226, 2.536, 13.356], [10.103, 1.778, 4.22], [4.91, 7.994, 8.869], [8.189, 7.648, 3.739]], "Te": [[10.406, 5.527, 2.096], [2.442, 8.287, 9.488], [6.905, 8.77, 5.665], [9.807, 4.129, 11.526], [4.73, 3.027, 10.606], [11.284, 8.619, 5.542], [13.311, 10.868, 12.199], [4.992, 13.332, 9.235]]}}, "structure_relaxed_by_dft": {"cubic_cell_side_angstrom": 13.611, "positions_angstrom": {"As": [[13.101, 5.215, 2.349], [12.751, 12.809, 5.27], [2.699, 1.052, 12.69], [6.316, 13.031, 5.532], [11.88, 4.526, 7.435], [12.773, 6.314, 10.171], [6.188, 0.574, 0.026], [6.432, 4.113, 1.039], [0.088, 2.021, 3.619], [8.098, 1.455, 2.926], [2.958, 1.169, 5.419], [6.851, 9.447, 3.065], [9.254, 13.494, 11.097], [2.424, 4.453, 0.217], [3.361, 12.796, 9.755], [12.653, 10.651, 8.303], [5.17, 7.42, 0.965], [6.058, 8.699, 11.499], [3.446, 10.683, 6.831], [10.238, 13.074, 5.013]], "Se": [[7.176, 5.177, 6.641], [7.463, 8.345, 0.989], [5.147, 2.182, 1.567], [13.232, 1.503, 5.959], [11.207, 6.667, 8.421], [6.209, 4.773, 9.763], [4.542, 11.576, 4.84], [4.132, 4.13, 6.966], [1.596, 0.585, 10.6], [6.37, 12.531, 7.921], [8.506, 0.667, 0.682], [12.105, 10.324, 3.461], [13.208, 4.077, 9.4], [0.792, 6.197, 0.545], [2.368, 2.58, 7.277], [3.38, 12.694, 1.99], [2.192, 7.705, 5.002], [2.165, 12.543, 7.661], [1.273, 6.433, 6.739], [8.866, 3.666, 5.935], [2.178, 12.498, 13.607], [2.385, 2.7, 3.643], [8.226, 3.849, 2.69], [5.331, 1.613, 5.307], [7.88, 5.745, 11.056], [11.629, 1.554, 11.432], [10.026, 3.084, 7.893], [12.118, 12.953, 8.759], [10.039, 11.414, 3.251], [5.211, 5.587, 2.488], [4.485, 8.892, 2.734], [7.886, 1.881, 10.781], [3.142, 5.945, 8.073], [1.573, 9.907, 5.493], [5.658, 12.311, 1.477], [11.325, 6.78, 2.385], [10.957, 6.694, 12.018], [9.759, 12.955, 8.75], [11.696, 9.508, 10.252], [0.062, 13.256, 3.083], [11.836, 3.593, 1.026], [8.045, 9.984, 11.063], [12.122, 0.344, 13.405], [2.617, 5.069, 11.516], [2.837, 8.856, 12.19], [10.705, 10.179, 6.982], [4.585, 10.362, 12.54], [7.09, 12.169, 11.154], [11.215, 11.8, 13.323], [0.96, 2.48, 13.569], [10.378, 1.465, 3.681], [5.188, 8.896, 9.245], [8.049, 7.573, 3.937]], "Te": [[10.079, 5.334, 0.398], [2.655, 8.864, 9.632], [8.112, 7.508, 6.487], [9.739, 3.623, 11.411], [4.569, 3.429, 11.175], [11.631, 8.551, 5.261], [13.017, 10.374, 12.22], [5.202, 0.945, 8.985]]}}, "run_times": ["a learned potential's quench at 0.5 K/ps in LAMMPS, 4 melts to a run, 4 runs (400 atoms): 4,493 to 4,528 s each on 4 vCPUs (AMD EPYC).", "a learned potential's quench of 6 small cells in LAMMPS (80 atoms): 227 s on 4 vCPUs (AMD EPYC).", "r²SCAN-D3 relaxation, 6 runs (78 to 81 atoms): 218 to 901 s each on 16 vCPUs (AMD EPYC, Intel Xeon).", "r²SCAN-D3 single point, 6 runs (78 to 81 atoms): 10 to 23 s each on 16 vCPUs (AMD EPYC, Intel Xeon).", "HSE06 single point, 6 runs (78 to 81 atoms): 30 to 57 s each on 16 vCPUs (AMD EPYC, Intel Xeon)."]}